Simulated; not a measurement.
{"reaction": "TiI4 + HN(CH3)2 → Ti(N(CH3)2)I3 + HI", "what": "Protolysis in the gas: the N(CH3)2 of HN(CH3)2 takes the place of I on Ti, and that leaves with its H.", "about": "One reaction of two uncharged molecules in the gas. The first is a precursor for atomic layer or chemical vapour deposition, a fragment of one or the product of its earlier exchanges, and the other a co-reactant, etchant, by-product or radical that it may meet. Such reactions run where doses overlap, and are only analogues of those on a surface. The reaction was listed by rule, so the same pair may react faster in another way, and its molecules may never have been made. Each is taken as a monomer, though some, such as BH3 and many of Al's, dimerise. Formulas show which atoms are joined, and no multiple bonds.", "method": {"program": "PySCF 2.15.1, in Gaussian basis sets with density fitting. Elements beyond Kr have scalar-relativistic core potentials, and lighter ones no relativity.", "search": "The learned potential OrbMol-v2 searched each molecule's shapes, conformers and spins. It sought the path from random guesses with the bonds half made, and by drawing the free molecules together, and followed each saddle down on both sides. Isomers of one complex are taken to interconvert freely.", "structures": "The lowest few forms of each molecule and the lowest path's saddles were relaxed in ωB97X-D3(BJ), in def2-TZVP with def2-SVP on C and H. So were that path's intermediates, and the reactants' complex and the deepest one where the potential binds them by over 34 kJ/mol, in one whole spin. That functional also gave the harmonic vibrations (by finite differences), the dipoles, the Mayer bond orders and the Hirshfeld charges, whose free atoms are spherical, spin-restricted Hartree–Fock ones.", "energies": "Single points on those structures in def2-TZVPD, with no counterpoise correction. ωB97M-V is the main method, and each molecule has the spin that is lowest in it. Open shells are unrestricted, and so is a singlet saddle, pair's complex or molecule with a partly filled d shell, where ωB97X-D3(BJ) finds that lower. Those states were tested for stability only in that functional, from which the others start. The d⁰ molecules of Cr, Ru and Os were tested too, unless a doubt says otherwise, but are taken as open shells only where all four functionals prefer that by 8 kJ/mol or more, since exact exchange favours it. Other singlet molecules are restricted and untested. r²SCAN has no exact exchange, and usually puts barriers too low. Spin–orbit coupling is left out, but for the levels of free O, OH and halogen atoms, which are from separate first-order PBE0 runs in our DFT code.", "CCSD(T)": "On restricted Hartree–Fock orbitals with a frozen core, in def2-TZVPP, plus MP2's change on going to def2-QZVPP. It isn't extrapolated to a complete basis. Transition metals' outer s and p shells, and the d shells of Ga to Br and In to I, are correlated in these valence bases with no counterpoise correction, which overbinds their saddles and complexes (by up to 26 kJ/mol, or 39%, in a few tests in MP2).", "thermal_terms": "Ideal gases at 1 bar, of rigid rotors with unscaled harmonic vibrations, each in one conformer. The entropy of modes under about 100 cm⁻¹ is damped by Grimme's formula. All the methods share these terms.", "rates": "Transition-state theory from the free reactants over each saddle, with Eckart's tunnelling. That is in series with their meeting, as hard spheres 5 Å across, and with the products' parting, by detailed balance with such a meeting (or for a single product, with its falling apart at kT/h). They're forward rates, in the limit of high pressure, with any complex in a steady state. An error of 10 kJ/mol changes one eightfold at 300 °C. The shared entropies' error can be tenfold too, and isn't in the spread."}, "known_errors": ["Against measurements on small molecules, ωB97M-V missed three of our five marks. Its reaction enthalpies are off by 7 kJ/mol on average (8%) in 27 cases with no transition metal, which passed, and by 20 (24%) in 14 with one, which missed. Its 16 rates of abstraction are off threefold on average, which passed. Its 12 other rates are off twentyfold, and their changes between like cases by 106%, which missed. The worst are its only two of transition metals: Ti(NMe2)4 with NH3 is ten million times too slow, for no known reason, and Fe(CO)4 with H2, which changes spin, 20,000 times too fast. Its 20 activation energies are off by 7 kJ/mol (42%), which missed. In that order CCSD(T), which lacks that Ti case, is off by 6%, 16%, elevenfold, eightfold and 21%. Four more cases have no calculated rate. Nearly all the rates are of silanes and germanes, and none is of Mo, W, Ru, Rh or Ir, nor of an exchange between centres, a silylation, an addition to an oxo or a transfer of O.", "In 47 random cases with a rate, most of them small, a separate search from other random starts gave one over ten times higher in 1 (2%), by 300,000 times, and over ten times lower in 2.", "DFT refines only the potential's lowest saddle for a stage, unless that fails. "], "molecules": {"TiI4": {"spin": "singlet", "reacting_bonds": ["Ti–I 2.49 Å, order 1.33"], "dipole_D": 0.0, "symmetry_number": 12}, "HN(CH3)2": {"spin": "singlet", "reacting_bonds": ["H–N 1.01 Å, order 0.98"], "dipole_D": 1.07, "symmetry_number": 1}, "Ti(N(CH3)2)I3": {"spin": "singlet", "reacting_bonds": ["Ti–N 1.81 Å, order 1.28"], "dipole_D": 4.19, "symmetry_number": 1}, "HI": {"spin": "singlet", "reacting_bonds": ["H–I 1.61 Å, order 0.99"], "dipole_D": 0.51, "symmetry_number": 1}}, "reaction_enthalpy_at_298_K_kJ_mol": {"ωB97M-V": 10.1, "PBE0-D3(BJ)": 23.4, "r²SCAN-D4": 24.0, "CCSD(T)": 18.2, "range": "13.9 kJ/mol, 73% of their mean size", "signs": "agree"}, "of_which_zero_point_kJ_mol": -15.1, "reaction_entropy_at_298_K_J_mol_K": 2.3, "ωB97M-V_reaction_free_energy_at_1_bar_kJ_mol": {"100 °C": 9.3, "200 °C": 9.0, "300 °C": 8.4, "400 °C": 7.7}, "paths": [{"whole_spin": "singlet", "tries": 128, "path": "The lowest found. A lower one may exist.", "stages": [{"saddle_between": "the reactants' complex and the products' complex, by descents on the potential, whose saddle is like this one", "imaginary_mode_cm-1": "821i", "enthalpy_over_the_free_reactants_at_298_K_kJ_mol": {"ωB97M-V": 27.4, "PBE0-D3(BJ)": 17.1, "r²SCAN-D4": 13.6, "range": "13.8 kJ/mol, 71% of their mean size", "signs": "agree"}, "of_which_zero_point_kJ_mol": -13.7, "entropy_at_298_K_J_mol_K": -145.3, "parting": ["Ti–I 4.11 Å, order 0.11", "H–N 1.32 Å, order 0.31"], "forming": ["Ti–N 1.92 Å, order 0.94", "H–I 1.85 Å, order 0.72"], "charge_on_the_first_reactants_atoms_e": -0.19, "structure_Å": "Ti 0.00 0.00 0.00; I -0.50 0.43 2.41; I -1.29 -1.96 -0.85; I 2.44 -0.33 -0.37; I 0.07 1.17 -3.94; C 0.18 2.83 -0.60; H -0.18 3.30 0.33; H 1.25 2.59 -0.50; H 0.06 3.52 -1.45; N -0.59 1.60 -0.87; H -0.27 1.33 -2.13; C -2.04 1.85 -0.95; H -2.24 2.54 -1.79; H -2.40 2.28 -0.01; H -2.57 0.91 -1.15"}], "lowest_complexes_found": [{"what": "the reactants' complex", "enthalpy_over_the_free_reactants_at_298_K_kJ_mol": {"ωB97M-V": -70.9, "PBE0-D3(BJ)": -70.2, "r²SCAN-D4": -57.2, "range": "13.7 kJ/mol, 21% of their mean size", "signs": "agree"}, "entropy_at_298_K_J_mol_K": -159.8, "parting": ["Ti–I 2.55 Å, order 1.21", "H–N 1.02 Å, order 0.94"], "forming": ["Ti–N 2.32 Å, order 0.41", "H–I 3.10 Å, order 0.00"], "charge_on_the_first_reactants_atoms_e": -0.19}]}], "rates": {"°C": [100, 200, 300, 400], "log10_rate_constant_cm3_per_molecule_and_s": {"ωB97M-V": [-17.7, -16.9, -16.3, -15.9], "PBE0-D3(BJ)": [-16.5, -15.9, -15.5, -15.2], "r²SCAN-D4": [-16.0, -15.5, -15.2, -14.9], "range": [1.7, 1.4, 1.1, 1.0]}, "ωB97M-V_log10_chance_per_collision": [-8.3, -7.5, -7.0, -6.5], "ωB97M-V_limited_at_300_°C_by": "a saddle", "ωB97M-V_tunnelling_factor_at_the_highest_saddle": [1.6, 1.3, 1.2, 1.2]}, "notes_on_the_results": {"doubts": ["TiI4 didn't converge in PW6B95-D3(BJ)."]}, "run_times": ["search over shapes, conformers and spins, with the learned potential OrbMol-v2, 4 runs (2 to 13 atoms): 7 to 35 s each on 4 vCPUs (AMD EPYC, Intel Xeon).", "ωB97X-D3(BJ) relaxations and vibrations, and single points in four functionals, in PySCF, 2 runs (5 to 13 atoms): 1,523 to 1,682 s each on 8 vCPUs (Intel Xeon).", "ωB97X-D3(BJ) relaxations and vibrations, and single points in four functionals, in PySCF, 2 runs (2 to 10 atoms): 11 to 95 s each on 4 vCPUs (AMD EPYC).", "search for a reaction's path, with the learned potential OrbMol-v2, 2 runs (15 atoms): 289 to 396 s each on 16 vCPUs (AMD EPYC, Intel Xeon).", "ωB97X-D3(BJ) saddle search and vibrations, and single points in four functionals, in PySCF (15 atoms): 1,962 s on 16 vCPUs (Intel Xeon).", "ωB97X-D3(BJ) relaxation of a complex, its vibrations, and single points in four functionals, in PySCF (15 atoms): 2,351 s on 16 vCPUs (Intel Xeon).", "CCSD(T) in a triple-zeta basis, and MP2 in that and a quadruple-zeta one, in PySCF (5 atoms): 2,501 s on 16 vCPUs (AMD EPYC).", "CCSD(T) in a triple-zeta basis, and MP2 in that and a quadruple-zeta one, in PySCF, 2 runs (2 to 10 atoms): 5 to 91 s each on 4 vCPUs (AMD EPYC).", "CCSD(T) in a triple-zeta basis, and MP2 in that and a quadruple-zeta one, in PySCF (13 atoms): 4,997 s on 32 vCPUs (AMD EPYC)."]}